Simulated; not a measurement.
{"series": "Clusters of 4 Ir atoms", "what_changes": "the substrate", "about": "These values are gathered from the members' own records, and the series may have further members that aren't given here. A pair of members is compared in the methods that have both. The methods disagree on it if two put it in opposite orders, each by more than any stated margin, and it's otherwise too close to tell if one is within that margin. Signs are counted likewise. A percentage is null where the mean size is within the margin. Agreement between methods doesn't show that they're right.", "quantities": [{"quantity": "heaped less flat, for the whole cluster (positive if flat is lower), in eV", "methods_and_checks": ["Slab DFT in our DFT code, on the lowest flat and heaped clusters that a search with learned potentials and DFT found. Each semilocal method relaxed those, and any hybrid's or VASP's values are single points. A positive binding is a gain. One that breaks or much stretches a bond of the slab counts as reacted, and is used only where no other was found, or where most clusters react. A cluster is heaped if an atom sits on top of others, or stands over 1.2 Å above one and clearly further from the slab, so an upright one counts. Any other is called flat, and can be tilted, puckered or even three-dimensional. Either may be a saddle. This method missed our own marks against measurements. In r²SCAN+rVV10, dimers' binding on metals had a median error of 47% (0.09 eV; always guessing the measured median gives 34%), too strong in 6 of 14, with the right sign in 10 of 11 changes over 0.1 eV. Lone atoms' binding, nearly all on metals, had a median error of 26% (0.53 eV; always guessing the measured median gives 15%), too strong in 21 of 26, with the right sign in 48 of 62 changes over 0.1 eV. Whether the flat cluster of six is the lower gave the observed wetting in 50 of 59 pairs, and wrongly said 'wets' in 9 and 'does not wet' in 0, while guessing that metals alone are wetted gets 50. No nitride, silica or passivated face was among these. The search can miss a form's lowest cluster, and the slab, its mesh or a sheet's cell can be too small. A search of twice the effort from another seed, on 25 random pairs whose surface mostly stays intact, ended over 0.1 eV lower for 8 of 129 structures and as much higher for 1 (by at most 1.2 eV, or 11% of that one's binding against free atoms). It found 6 forms that the first hadn't, and missed 3. With a denser mesh (and a metal one layer thicker) or a wider sheet, the binding per atom of 12 clusters of four against free atoms moved by at most 0.09 eV (2%). Heaped less flat moved by at most 0.11 eV (10% of its mean size), but for one case whose new search missed the lowest heap, by 2.0 eV."], "members": [{"member": "Ag(111)", "r²SCAN+rVV10": 1.54, "RPBE": 1.14, "PBEsol": 1.34}, {"member": "Co(0001)", "note": "Its own record lists doubts.", "RPBE": 1.3, "r²SCAN+rVV10": 1.55}, {"member": "Cu(100)", "note": "Its own record lists doubts.", "r²SCAN+rVV10": 1.73, "RPBE": 1.23, "PBEsol": 1.58}, {"member": "Cu(111)", "note": "Its own record lists doubts.", "r²SCAN+rVV10": 1.86, "RPBE": 1.42, "PBEsol": 1.7}, {"member": "Ir(111)", "note": "Its own record lists doubts.", "r²SCAN+rVV10": 0.63, "RPBE": 0.17, "PBEsol": 0.44}, {"member": "Mo(110)", "r²SCAN+rVV10": 2.55, "RPBE": 2.3, "PBEsol": 2.46}, {"member": "Pt(111)", "note": "Its own record lists doubts.", "r²SCAN+rVV10": 0.59, "RPBE": 0.19, "PBEsol": 0.39}, {"member": "Rh(111)", "note": "Its own record lists doubts.", "PBEsol": 0.76, "r²SCAN+rVV10": 0.92, "RPBE": 0.5}, {"member": "Ru(0001)", "note": "Its own record lists doubts.", "r²SCAN+rVV10": 1.19, "RPBE": 0.89, "PBEsol": 1.12}, {"member": "Si(111), with one CH₃ on each top Si atom", "note": "A reacted structure lies 12.8 eV lower in r²SCAN+rVV10. A cluster on top may be only metastable, and bindings can't be compared between metals here. Its own record lists doubts.", "r²SCAN+rVV10": -0.43, "PBEsol": -1.28, "rev-vdW-DF2": -0.71, "HSE06+D3(BJ)": -0.65}, {"member": "TiN(111), with a full layer of O in the places of the next N", "note": "Its flat form's atoms differ in height by 1.2 Å, so that form isn't a level layer. Its own record lists doubts.", "r²SCAN+rVV10": -0.78, "PBEsol": -0.87}, {"member": "TiN(111), with a full layer of O in the places of the next N, and H on one O in three", "note": "Its flat form's atoms differ in height by 1.1 Å, so that form isn't a level layer. A reacted structure lies 1.3 eV lower in r²SCAN+rVV10. Its own record lists doubts.", "r²SCAN+rVV10": -0.82, "RPBE": -1.12, "PBEsol": -0.92}, {"member": "W(110)", "r²SCAN+rVV10": 3.12, "RPBE": 2.81, "PBEsol": 2.93}, {"member": "a free monolayer of MoS₂, with one top S in 16 missing", "note": "Its own record lists doubts.", "r²SCAN+rVV10": -1.66, "PBEsol": -1.35, "rev-vdW-DF2": -1.69, "HSE06+D3(BJ)": -1.31}, {"member": "bare AlN(10-10)", "note": "Its flat form's atoms differ in height by 0.8 Å, so that form isn't a level layer. Its own record lists doubts.", "r²SCAN+rVV10": 0.63, "PBEsol": 0.46, "rev-vdW-DF2": 0.54, "HSE06+D3(BJ)": 0.67}, {"member": "bare GaN(10-10)", "note": "Its flat form's atoms differ in height by 0.9 Å, so that form isn't a level layer. Its own record lists doubts.", "r²SCAN+rVV10": 0.53, "PBEsol": 0.28, "rev-vdW-DF2": 0.42, "HSE06+D3(BJ)": 0.53}, {"member": "bare IrO₂(110)", "note": "Its own record lists doubts.", "r²SCAN+rVV10": 0.79, "RPBE": 0.25, "PBEsol": 0.71}, {"member": "bare MgO(100)", "note": "Its flat form's atoms differ in height by 0.9 Å, so that form isn't a level layer.", "r²SCAN+rVV10": -0.97, "PBEsol": -1.16, "rev-vdW-DF2": -1.13, "HSE06+D3(BJ)": -0.77}, {"member": "bare NiAl(110)", "note": "A reacted structure lies 1.2 eV lower in r²SCAN+rVV10. Its own record lists doubts.", "r²SCAN+rVV10": 1.28, "RPBE": 0.97}, {"member": "bare RuAl(110)", "note": "Its own record lists doubts.", "PBEsol": 1.36, "r²SCAN+rVV10": 1.4, "RPBE": 1.14}, {"member": "bare RuO₂(110)", "note": "Its own record lists doubts.", "PBEsol": 0.84, "r²SCAN+rVV10": 0.97, "RPBE": 0.52}, {"member": "bare TaC(100)", "r²SCAN+rVV10": 0.44, "RPBE": 0.16, "PBEsol": 0.46}, {"member": "bare TiC(100)", "r²SCAN+rVV10": 1.0, "RPBE": 0.75, "PBEsol": 1.2}, {"member": "bare TiN(100)", "r²SCAN+rVV10": -0.96, "RPBE": -1.13, "PBEsol": -0.85}, {"member": "bare TiN(111), ending in Ti", "note": "Its own record lists doubts.", "PBEsol": 3.4, "r²SCAN+rVV10": 3.55, "RPBE": 3.39}, {"member": "bare WC(0001), ending in W", "note": "Its own record lists doubts.", "r²SCAN+rVV10": 3.03, "RPBE": 2.81, "PBEsol": 3.0}, {"member": "bare ZrN(100)", "note": "Its own record lists doubts.", "r²SCAN+rVV10": -1.1, "RPBE": -1.17, "PBEsol": -0.94}, {"member": "bare monoclinic HfO₂(-111)", "note": "In rev-vdW-DF2 its lone adatom is another, from a wider search. Its own record lists doubts.", "r²SCAN+rVV10": -0.16, "PBEsol": -0.5, "rev-vdW-DF2": -0.15, "HSE06+D3(BJ)": -0.48}, {"member": "bare monoclinic WO₃(001)", "note": "Its own record lists doubts.", "r²SCAN+rVV10": 1.05, "PBEsol": 0.96, "rev-vdW-DF2": 0.99, "HSE06+D3(BJ)": 0.7}, {"member": "bare monoclinic ZrO₂(-111)", "note": "Its own record lists doubts.", "r²SCAN+rVV10": -0.27, "PBEsol": -0.64, "rev-vdW-DF2": -0.3, "HSE06+D3(BJ)": -0.59}, {"member": "bare rutile TiO₂(110)", "r²SCAN+rVV10": 0.26, "PBEsol": 0.02, "rev-vdW-DF2": 0.17, "HSE06+D3(BJ)": -0.04}, {"member": "bare wurtzite ZnO(10-10)", "note": "Its flat form's atoms differ in height by 1.2 Å, so that form isn't a level layer. A reacted structure lies 0.8 eV lower in r²SCAN+rVV10. Its own record lists doubts.", "r²SCAN+rVV10": 0.29, "PBEsol": 0.14, "rev-vdW-DF2": 0.24, "HSE06+D3(BJ)": 0.18}, {"member": "bare α-Al₂O₃(0001)", "note": "Its flat form's atoms differ in height by 1.3 Å, so that form isn't a level layer. Its own record lists doubts.", "r²SCAN+rVV10": 0.21, "PBEsol": 0.3, "rev-vdW-DF2": 0.15, "HSE06+D3(BJ)": -0.06}, {"member": "bare α-MoO₃(010)", "note": "A reacted structure lies 0.5 eV lower in r²SCAN+rVV10. Its own record lists doubts.", "r²SCAN+rVV10": 0.01, "PBEsol": 0.27, "rev-vdW-DF2": 0.38, "HSE06+D3(BJ)": 0.04}, {"member": "bare β-Mo₂N(001)", "note": "A reacted structure lies 1.5 eV lower in PBEsol. Its own record lists doubts.", "PBEsol": 0.65, "r²SCAN+rVV10": 0.53, "RPBE": 0.19}, {"member": "bare β-Si₃N₄(0001)", "r²SCAN+rVV10": 0.01, "PBEsol": 0.03, "rev-vdW-DF2": 0.01, "HSE06+D3(BJ)": 0.19}, {"member": "fluorinated α-Al₂O₃(0001), with 15.3 bridging F per nm²", "note": "Its own record lists doubts.", "r²SCAN+rVV10": 0.05, "PBEsol": -0.17, "rev-vdW-DF2": -0.06, "HSE06+D3(BJ)": 0.03}, {"member": "graphene", "note": "In PBEsol its lone adatom is another, from a wider search.", "r²SCAN+rVV10": -1.04, "PBEsol": -0.78, "rev-vdW-DF2": -0.85, "r²SCAN+rVV10 in VASP": -1.02}, {"member": "hydroxylated α-Al₂O₃(0001), with 15.3 bridging OH per nm²", "note": "Its flat form's atoms differ in height by 1.1 Å, so that form isn't a level layer. Its own record lists doubts.", "r²SCAN+rVV10": -0.67, "PBEsol": -0.72, "rev-vdW-DF2": -0.74, "HSE06+D3(BJ)": -0.68}, {"member": "monolayer MoSe₂", "note": "Its own record lists doubts.", "r²SCAN+rVV10": -0.82, "PBEsol": -1.54, "rev-vdW-DF2": -0.96, "HSE06+D3(BJ)": -1.06}, {"member": "monolayer MoS₂", "note": "Its own record lists doubts.", "r²SCAN+rVV10": -0.87, "PBEsol": -0.83, "rev-vdW-DF2": -0.65, "HSE06+D3(BJ)": -0.91}, {"member": "monolayer MoTe₂", "note": "Its flat form's atoms differ in height by 0.8 Å, so that form isn't a level layer. A reacted structure lies 2.7 eV lower in r²SCAN+rVV10. Its own record lists doubts.", "r²SCAN+rVV10": -1.26, "PBEsol": -1.18, "rev-vdW-DF2": -1.05, "HSE06+D3(BJ)": -1.34}, {"member": "monolayer WSe₂", "note": "Its own record lists doubts.", "r²SCAN+rVV10": -0.71, "PBEsol": -0.89, "rev-vdW-DF2": -0.87, "HSE06+D3(BJ)": -0.8}, {"member": "monolayer WS₂", "note": "Its own record lists doubts.", "r²SCAN+rVV10": -0.53, "PBEsol": -1.13, "rev-vdW-DF2": -0.86, "HSE06+D3(BJ)": -0.67}, {"member": "monolayer h-BN", "note": "Its flat form's atoms differ in height by 1.1 Å, so that form isn't a level layer. In rev-vdW-DF2 its lone adatom is another, from a wider search.", "r²SCAN+rVV10": -0.94, "PBEsol": -1.2, "rev-vdW-DF2": -1.09, "HSE06+D3(BJ)": -0.91}, {"member": "α-cristobalite SiO₂(101) with 2.4 OSiMe₃ and 2.4 OH per nm²", "note": "Its flat form's atoms differ in height by 1.1 Å, so that form isn't a level layer. Its heaped form reaches 1.0 Å deeper than the flat one, into the surface or a hollow of it, and so isn't a mound on top. A reacted structure lies 2.8 eV lower in r²SCAN+rVV10. In PBEsol a structure is from another search. Its own record lists doubts.", "r²SCAN+rVV10": 0.33, "rev-vdW-DF2": 0.26, "HSE06+D3(BJ)": 0.05}, {"member": "α-cristobalite SiO₂(101) with 4.9 F per nm²", "note": "Its flat form's atoms differ in height by 0.9 Å, so that form isn't a level layer. A reacted structure lies 0.8 eV lower in r²SCAN+rVV10. Its own record lists doubts.", "r²SCAN+rVV10": -1.4, "PBEsol": -1.86, "rev-vdW-DF2": -1.47, "HSE06+D3(BJ)": -1.16}, {"member": "α-cristobalite SiO₂(101) with 4.9 NH₂ per nm²", "note": "A reacted structure lies 0.8 eV lower in r²SCAN+rVV10. Its own record lists doubts.", "r²SCAN+rVV10": 0.07, "PBEsol": 0.18, "rev-vdW-DF2": -0.23, "HSE06+D3(BJ)": 0.21}, {"member": "α-cristobalite SiO₂(101) with 4.9 Si–CH₃ per nm²", "note": "A reacted structure lies 1.9 eV lower in r²SCAN+rVV10. Its own record lists doubts.", "r²SCAN+rVV10": -1.59, "HSE06+D3(BJ)": -1.4}, {"member": "α-cristobalite SiO₂(101) with 4.9 single silanols per nm²", "note": "Its flat form's atoms differ in height by 1.0 Å, so that form isn't a level layer. A reacted structure lies 0.5 eV lower in r²SCAN+rVV10. Its own record lists doubts.", "r²SCAN+rVV10": -0.23, "PBEsol": -0.28, "rev-vdW-DF2": -0.23, "HSE06+D3(BJ)": -0.22}], "agreement": {"margin": 0.05, "PBEsol against r²SCAN+rVV10": {"on_each_member's_sign": {"agree": 42, "disagree": 0, "too_close_to_tell": 4}, "on_each_pair's_order": {"agree": 939, "disagree": 51, "too_close_to_tell": 45}, "mean_difference": -0.118, "mean_absolute_difference_as_percent_of_the_mean_size": 20.2, "mean_absolute_difference_in_changes_between_members_as_percent_of_their_mean_size": 18.2}, "rev-vdW-DF2 against r²SCAN+rVV10": {"on_each_member's_sign": {"agree": 22, "disagree": 1, "too_close_to_tell": 3}, "on_each_pair's_order": {"agree": 291, "disagree": 16, "too_close_to_tell": 18}, "mean_difference": -0.0523, "mean_absolute_difference_as_percent_of_the_mean_size": 21.8, "mean_absolute_difference_in_changes_between_members_as_percent_of_their_mean_size": 21.6}, "HSE06+D3(BJ) against r²SCAN+rVV10": {"on_each_member's_sign": {"agree": 20, "disagree": 1, "too_close_to_tell": 5}, "on_each_pair's_order": {"agree": 286, "disagree": 16, "too_close_to_tell": 23}, "mean_difference": -0.0531, "mean_absolute_difference_as_percent_of_the_mean_size": 26.3, "mean_absolute_difference_in_changes_between_members_as_percent_of_their_mean_size": 27.6}, "RPBE against r²SCAN+rVV10": {"on_each_member's_sign": {"agree": 22, "disagree": 0}, "on_each_pair's_order": {"agree": 216, "disagree": 1, "too_close_to_tell": 14}, "mean_difference": -0.322, "mean_absolute_difference_as_percent_of_the_mean_size": 22.4, "mean_absolute_difference_in_changes_between_members_as_percent_of_their_mean_size": 9.9}}}, {"quantity": "binding per atom, against lone adatoms, in eV", "methods_and_checks": ["Slab DFT in our DFT code, on the lowest flat and heaped clusters that a search with learned potentials and DFT found. Each semilocal method relaxed those, and any hybrid's or VASP's values are single points. A positive binding is a gain. One that breaks or much stretches a bond of the slab counts as reacted, and is used only where no other was found, or where most clusters react. A cluster is heaped if an atom sits on top of others, or stands over 1.2 Å above one and clearly further from the slab, so an upright one counts. Any other is called flat, and can be tilted, puckered or even three-dimensional. Either may be a saddle. This method missed our own marks against measurements. In r²SCAN+rVV10, dimers' binding on metals had a median error of 47% (0.09 eV; always guessing the measured median gives 34%), too strong in 6 of 14, with the right sign in 10 of 11 changes over 0.1 eV. Lone atoms' binding, nearly all on metals, had a median error of 26% (0.53 eV; always guessing the measured median gives 15%), too strong in 21 of 26, with the right sign in 48 of 62 changes over 0.1 eV. Whether the flat cluster of six is the lower gave the observed wetting in 50 of 59 pairs, and wrongly said 'wets' in 9 and 'does not wet' in 0, while guessing that metals alone are wetted gets 50. No nitride, silica or passivated face was among these. The search can miss a form's lowest cluster, and the slab, its mesh or a sheet's cell can be too small. A search of twice the effort from another seed, on 25 random pairs whose surface mostly stays intact, ended over 0.1 eV lower for 8 of 129 structures and as much higher for 1 (by at most 1.2 eV, or 11% of that one's binding against free atoms). It found 6 forms that the first hadn't, and missed 3. With a denser mesh (and a metal one layer thicker) or a wider sheet, the binding per atom of 12 clusters of four against free atoms moved by at most 0.09 eV (2%). Heaped less flat moved by at most 0.11 eV (10% of its mean size), but for one case whose new search missed the lowest heap, by 2.0 eV."], "members": [{"member": "Ag(111)", "r²SCAN+rVV10": 1.88, "RPBE": 1.77, "PBEsol": 1.96}, {"member": "Co(0001)", "note": "Its own record lists doubts.", "RPBE": 0.47, "r²SCAN+rVV10": 0.47}, {"member": "Cu(100)", "note": "Its own record lists doubts.", "r²SCAN+rVV10": 1.04, "RPBE": 0.86, "PBEsol": 1.02}, {"member": "Cu(111)", "note": "Its own record lists doubts.", "r²SCAN+rVV10": 1.52, "RPBE": 1.28, "PBEsol": 1.49}, {"member": "Ir(111)", "note": "Its own record lists doubts.", "r²SCAN+rVV10": 0.74, "RPBE": 0.59, "PBEsol": 0.78}, {"member": "Mo(110)", "r²SCAN+rVV10": 0.2, "RPBE": 0.12, "PBEsol": 0.23}, {"member": "Pt(111)", "note": "Its own record lists doubts.", "r²SCAN+rVV10": 0.9, "RPBE": 0.78, "PBEsol": 1.07}, {"member": "Rh(111)", "note": "Its own record lists doubts.", "PBEsol": 1.01, "r²SCAN+rVV10": 0.92, "RPBE": 0.81}, {"member": "Ru(0001)", "note": "Its own record lists doubts.", "r²SCAN+rVV10": 0.45, "RPBE": 0.35, "PBEsol": 0.5}, {"member": "Si(111), with one CH₃ on each top Si atom", "note": "In r²SCAN+rVV10 the lone adatom has sunk into the surface, while 4 of the 4 atoms of the cluster that the energies use lie over 1.5 Å higher. So its bindings against lone adatoms include the cost of bringing those up, and don't say how atoms bind when they meet on top of the surface. A reacted structure lies 12.8 eV lower in r²SCAN+rVV10. A cluster on top may be only metastable, and bindings can't be compared between metals here. Its own record lists doubts.", "r²SCAN+rVV10": -2.01, "PBEsol": -2.32, "rev-vdW-DF2": -1.74, "HSE06+D3(BJ)": -2.2}, {"member": "Ta(110)", "r²SCAN+rVV10": -0.14, "RPBE": -0.17, "PBEsol": -0.06}, {"member": "Ti(0001)", "note": "Its own record lists doubts.", "PBEsol": -0.07, "r²SCAN+rVV10": 0.18, "RPBE": -0.1}, {"member": "TiN(111), with a full layer of NH in the places of the next N", "note": "A reacted structure lies 3.4 eV lower in r²SCAN+rVV10. Its own record lists doubts.", "r²SCAN+rVV10": 1.17, "RPBE": 1.17, "PBEsol": 0.64}, {"member": "TiN(111), with a full layer of O in the places of the next N", "note": "Its flat form's atoms differ in height by 1.2 Å, so that form isn't a level layer. Its own record lists doubts.", "r²SCAN+rVV10": 2.5, "RPBE": 2.72, "PBEsol": 2.6}, {"member": "TiN(111), with a full layer of O in the places of the next N, and H on one O in three", "note": "Its flat form's atoms differ in height by 1.1 Å, so that form isn't a level layer. A reacted structure lies 1.3 eV lower in r²SCAN+rVV10. Its own record lists doubts.", "r²SCAN+rVV10": 2.76, "RPBE": 2.86}, {"member": "W(110)", "r²SCAN+rVV10": 0.19, "RPBE": 0.12, "PBEsol": 0.23}, {"member": "a free monolayer of MoS₂, with one top S in 16 missing", "note": "The lone adatom sits in the cell's one vacancy, so a binding against lone adatoms or smaller clusters sets one cluster on one vacancy against parts that each have their own. It's far weaker than the binding of an atom that arrives over the perfect sheet, and a negative value doesn't mean that the atoms repel. Its own record lists doubts.", "r²SCAN+rVV10": 0.02, "PBEsol": 0.2, "rev-vdW-DF2": 0.09, "HSE06+D3(BJ)": -0.3}, {"member": "bare AlN(10-10)", "note": "Its flat form's atoms differ in height by 0.8 Å, so that form isn't a level layer. Its own record lists doubts.", "r²SCAN+rVV10": 1.54, "PBEsol": 1.55, "rev-vdW-DF2": 1.54, "HSE06+D3(BJ)": 1.35}, {"member": "bare GaN(10-10)", "note": "Its flat form's atoms differ in height by 0.9 Å, so that form isn't a level layer. Its own record lists doubts.", "r²SCAN+rVV10": 1.48, "PBEsol": 1.68, "rev-vdW-DF2": 1.5, "HSE06+D3(BJ)": 1.34}, {"member": "bare IrO₂(110)", "note": "Its own record lists doubts.", "r²SCAN+rVV10": 1.57, "RPBE": 1.48, "PBEsol": 1.84}, {"member": "bare MgO(100)", "note": "Its flat form's atoms differ in height by 0.9 Å, so that form isn't a level layer.", "r²SCAN+rVV10": 2.26, "PBEsol": 2.65, "rev-vdW-DF2": 2.43, "HSE06+D3(BJ)": 1.89}, {"member": "bare NiAl(110)", "note": "A reacted structure lies 1.2 eV lower in r²SCAN+rVV10. Its own record lists doubts.", "r²SCAN+rVV10": 0.5, "RPBE": 0.47}, {"member": "bare RuAl(110)", "note": "Its own record lists doubts.", "PBEsol": 0.52, "r²SCAN+rVV10": 0.55, "RPBE": 0.47}, {"member": "bare RuO₂(110)", "note": "Its own record lists doubts.", "PBEsol": 1.61, "r²SCAN+rVV10": 1.66, "RPBE": 1.1}, {"member": "bare TaC(100)", "r²SCAN+rVV10": 0.78, "RPBE": 0.62, "PBEsol": 0.78}, {"member": "bare TiC(100)", "r²SCAN+rVV10": 0.94, "RPBE": 0.83, "PBEsol": 0.94}, {"member": "bare TiN(100)", "r²SCAN+rVV10": 1.08, "RPBE": 1.01, "PBEsol": 1.16}, {"member": "bare TiN(111), ending in Ti", "note": "Its own record lists doubts.", "PBEsol": 0.05, "r²SCAN+rVV10": 0.15, "RPBE": 0.01}, {"member": "bare WC(0001), ending in W", "note": "Its own record lists doubts.", "r²SCAN+rVV10": 0.26, "RPBE": 0.17, "PBEsol": 0.25}, {"member": "bare ZrN(100)", "note": "Its own record lists doubts.", "r²SCAN+rVV10": 0.68, "RPBE": 0.69, "PBEsol": 0.85}, {"member": "bare monoclinic HfO₂(-111)", "note": "In rev-vdW-DF2 its lone adatom is another, from a wider search. Its own record lists doubts.", "r²SCAN+rVV10": 1.92, "PBEsol": 2.15, "rev-vdW-DF2": 1.99, "HSE06+D3(BJ)": 1.81}, {"member": "bare monoclinic WO₃(001)", "note": "Its own record lists doubts.", "r²SCAN+rVV10": 1.2, "PBEsol": 1.07, "rev-vdW-DF2": 1.22, "HSE06+D3(BJ)": 1.28}, {"member": "bare monoclinic ZrO₂(-111)", "note": "Its own record lists doubts.", "r²SCAN+rVV10": 1.82, "PBEsol": 1.91, "rev-vdW-DF2": 1.88, "HSE06+D3(BJ)": 1.74}, {"member": "bare rutile TiO₂(110)", "r²SCAN+rVV10": 2.17, "HSE06+D3(BJ)": 1.97}, {"member": "bare wurtzite ZnO(10-10)", "note": "Its flat form's atoms differ in height by 1.2 Å, so that form isn't a level layer. A reacted structure lies 0.8 eV lower in r²SCAN+rVV10. Its own record lists doubts.", "r²SCAN+rVV10": 2.07, "PBEsol": 2.39, "rev-vdW-DF2": 2.16, "HSE06+D3(BJ)": 1.85}, {"member": "bare α-Al₂O₃(0001)", "note": "Its flat form's atoms differ in height by 1.3 Å, so that form isn't a level layer. Its own record lists doubts.", "r²SCAN+rVV10": 2.39, "PBEsol": 2.78, "rev-vdW-DF2": 2.5, "HSE06+D3(BJ)": 2.12}, {"member": "bare α-MoO₃(010)", "note": "A reacted structure lies 0.5 eV lower in r²SCAN+rVV10. Its own record lists doubts.", "r²SCAN+rVV10": 0.49, "PBEsol": 0.63, "rev-vdW-DF2": 0.58, "HSE06+D3(BJ)": 0.3}, {"member": "bare β-Mo₂N(001)", "note": "A reacted structure lies 1.5 eV lower in PBEsol. Its own record lists doubts.", "PBEsol": 0.15, "r²SCAN+rVV10": 0.13, "RPBE": -0.07}, {"member": "bare β-Si₃N₄(0001)", "r²SCAN+rVV10": 0.27, "PBEsol": 0.15, "rev-vdW-DF2": 0.25, "HSE06+D3(BJ)": 0.17}, {"member": "fluorinated α-Al₂O₃(0001), with 15.3 bridging F per nm²", "note": "Its own record lists doubts.", "r²SCAN+rVV10": 3.25, "PBEsol": 4.08, "rev-vdW-DF2": 3.61, "HSE06+D3(BJ)": 2.7}, {"member": "graphene", "note": "In PBEsol its lone adatom is another, from a wider search.", "r²SCAN+rVV10": 2.54, "PBEsol": 2.64, "rev-vdW-DF2": 2.54}, {"member": "hydroxylated α-Al₂O₃(0001), with 15.3 bridging OH per nm²", "note": "Its flat form's atoms differ in height by 1.1 Å, so that form isn't a level layer. Its own record lists doubts.", "r²SCAN+rVV10": 2.65, "PBEsol": 3.0, "rev-vdW-DF2": 2.75, "HSE06+D3(BJ)": 2.24}, {"member": "monolayer 1T-PtSe₂", "note": "A reacted structure lies 3.9 eV lower in r²SCAN+rVV10. Its own record lists doubts.", "r²SCAN+rVV10": 1.68, "PBEsol": 1.79, "rev-vdW-DF2": 1.61, "HSE06+D3(BJ)": 1.66}, {"member": "monolayer MoSe₂", "note": "Its own record lists doubts.", "r²SCAN+rVV10": 1.36, "PBEsol": 1.37, "rev-vdW-DF2": 1.35, "HSE06+D3(BJ)": 1.2}, {"member": "monolayer MoS₂", "note": "Its own record lists doubts.", "r²SCAN+rVV10": 1.31, "PBEsol": 1.28, "rev-vdW-DF2": 1.27, "HSE06+D3(BJ)": 1.2}, {"member": "monolayer MoTe₂", "note": "Its flat form's atoms differ in height by 0.8 Å, so that form isn't a level layer. A reacted structure lies 2.7 eV lower in r²SCAN+rVV10. Its own record lists doubts.", "r²SCAN+rVV10": 1.17, "PBEsol": 1.18, "rev-vdW-DF2": 1.18, "HSE06+D3(BJ)": 1.05}, {"member": "monolayer WSe₂", "note": "Its own record lists doubts.", "r²SCAN+rVV10": 1.55, "PBEsol": 1.39, "rev-vdW-DF2": 1.52, "HSE06+D3(BJ)": 1.33}, {"member": "monolayer WS₂", "note": "Its own record lists doubts.", "r²SCAN+rVV10": 1.46, "PBEsol": 1.39, "rev-vdW-DF2": 1.48, "HSE06+D3(BJ)": 1.29}, {"member": "monolayer h-BN", "note": "Its flat form's atoms differ in height by 1.1 Å, so that form isn't a level layer. In rev-vdW-DF2 its lone adatom is another, from a wider search.", "r²SCAN+rVV10": 2.75, "PBEsol": 2.97, "rev-vdW-DF2": 2.83, "HSE06+D3(BJ)": 2.56}, {"member": "α-cristobalite SiO₂(101) with 2.4 OSiMe₃ and 2.4 OH per nm²", "note": "Its flat form's atoms differ in height by 1.1 Å, so that form isn't a level layer. Its heaped form reaches 1.0 Å deeper than the flat one, into the surface or a hollow of it, and so isn't a mound on top. A reacted structure lies 2.8 eV lower in r²SCAN+rVV10. In PBEsol a structure is from another search. Its own record lists doubts.", "r²SCAN+rVV10": 2.08, "rev-vdW-DF2": 2.16, "HSE06+D3(BJ)": 1.82}, {"member": "α-cristobalite SiO₂(101) with 4.9 Cl per nm²", "note": "A reacted structure lies 4.2 eV lower in r²SCAN+rVV10. Its own record lists doubts.", "r²SCAN+rVV10": 2.13, "PBEsol": 2.17, "rev-vdW-DF2": 2.28, "HSE06+D3(BJ)": 1.7}, {"member": "α-cristobalite SiO₂(101) with 4.9 F per nm²", "note": "Its flat form's atoms differ in height by 0.9 Å, so that form isn't a level layer. A reacted structure lies 0.8 eV lower in r²SCAN+rVV10. Its own record lists doubts.", "r²SCAN+rVV10": 2.75, "PBEsol": 2.83, "HSE06+D3(BJ)": 2.55}, {"member": "α-cristobalite SiO₂(101) with 4.9 NH₂ per nm²", "note": "A reacted structure lies 0.8 eV lower in r²SCAN+rVV10. Its own record lists doubts.", "r²SCAN+rVV10": 1.11, "PBEsol": 1.11, "rev-vdW-DF2": 1.23, "HSE06+D3(BJ)": 0.83}, {"member": "α-cristobalite SiO₂(101) with 4.9 Si–CH₃ per nm²", "note": "A reacted structure lies 1.9 eV lower in r²SCAN+rVV10. Its own record lists doubts.", "r²SCAN+rVV10": 3.17, "PBEsol": 3.98, "rev-vdW-DF2": 3.63, "HSE06+D3(BJ)": 2.74}, {"member": "α-cristobalite SiO₂(101) with 4.9 single silanols per nm²", "note": "Its flat form's atoms differ in height by 1.0 Å, so that form isn't a level layer. A reacted structure lies 0.5 eV lower in r²SCAN+rVV10. Its own record lists doubts.", "r²SCAN+rVV10": 2.58, "PBEsol": 2.52, "rev-vdW-DF2": 2.67, "HSE06+D3(BJ)": 2.31}, {"member": "β-Si₃N₄(10-10) with 4.5 NH₂ and 4.5 NH per nm²", "note": "Its own record lists doubts.", "r²SCAN+rVV10": 1.96, "PBEsol": 1.9, "rev-vdW-DF2": 2.06, "HSE06+D3(BJ)": 1.68}]}, {"quantity": "energy per atom over the bulk metal, in eV", "methods_and_checks": ["Slab DFT in our DFT code, on the lowest flat and heaped clusters that a search with learned potentials and DFT found. Each semilocal method relaxed those, and any hybrid's or VASP's values are single points. A positive binding is a gain. One that breaks or much stretches a bond of the slab counts as reacted, and is used only where no other was found, or where most clusters react. A cluster is heaped if an atom sits on top of others, or stands over 1.2 Å above one and clearly further from the slab, so an upright one counts. Any other is called flat, and can be tilted, puckered or even three-dimensional. Either may be a saddle. This method missed our own marks against measurements. In r²SCAN+rVV10, dimers' binding on metals had a median error of 47% (0.09 eV; always guessing the measured median gives 34%), too strong in 6 of 14, with the right sign in 10 of 11 changes over 0.1 eV. Lone atoms' binding, nearly all on metals, had a median error of 26% (0.53 eV; always guessing the measured median gives 15%), too strong in 21 of 26, with the right sign in 48 of 62 changes over 0.1 eV. Whether the flat cluster of six is the lower gave the observed wetting in 50 of 59 pairs, and wrongly said 'wets' in 9 and 'does not wet' in 0, while guessing that metals alone are wetted gets 50. No nitride, silica or passivated face was among these. The search can miss a form's lowest cluster, and the slab, its mesh or a sheet's cell can be too small. A search of twice the effort from another seed, on 25 random pairs whose surface mostly stays intact, ended over 0.1 eV lower for 8 of 129 structures and as much higher for 1 (by at most 1.2 eV, or 11% of that one's binding against free atoms). It found 6 forms that the first hadn't, and missed 3. With a denser mesh (and a metal one layer thicker) or a wider sheet, the binding per atom of 12 clusters of four against free atoms moved by at most 0.09 eV (2%). Heaped less flat moved by at most 0.11 eV (10% of its mean size), but for one case whose new search missed the lowest heap, by 2.0 eV."], "members": [{"member": "Ag(111)", "r²SCAN+rVV10": 2.42, "RPBE": 2.16, "PBEsol": 2.55}, {"member": "Co(0001)", "note": "Its own record lists doubts.", "RPBE": 1.08, "r²SCAN+rVV10": 1.25}, {"member": "Cu(100)", "note": "Its own record lists doubts.", "r²SCAN+rVV10": 1.51, "RPBE": 1.37, "PBEsol": 1.61}, {"member": "Cu(111)", "note": "Its own record lists doubts.", "r²SCAN+rVV10": 1.87, "RPBE": 1.66, "PBEsol": 1.99}, {"member": "Ir(111)", "note": "Its own record lists doubts.", "r²SCAN+rVV10": 1.42, "RPBE": 1.22, "PBEsol": 1.47}, {"member": "Mo(110)", "r²SCAN+rVV10": -0.04, "RPBE": -0.28, "PBEsol": 0.01}, {"member": "Pt(111)", "note": "Its own record lists doubts.", "r²SCAN+rVV10": 1.64, "RPBE": 1.44, "PBEsol": 1.73}, {"member": "Rh(111)", "note": "Its own record lists doubts.", "PBEsol": 1.51, "r²SCAN+rVV10": 1.5, "RPBE": 1.28}, {"member": "Ru(0001)", "note": "Its own record lists doubts.", "r²SCAN+rVV10": 0.99, "RPBE": 0.75, "PBEsol": 1.0}, {"member": "Si(111), with one CH₃ on each top Si atom", "note": "A reacted structure lies 12.8 eV lower in r²SCAN+rVV10. A cluster on top may be only metastable, and bindings can't be compared between metals here. Its own record lists doubts.", "r²SCAN+rVV10": 3.91, "PBEsol": 3.89, "rev-vdW-DF2": 3.71}, {"member": "Ta(110)", "r²SCAN+rVV10": -0.72, "RPBE": -0.91, "PBEsol": -0.51}, {"member": "Ti(0001)", "note": "Its own record lists doubts.", "PBEsol": -0.8, "r²SCAN+rVV10": -0.64, "RPBE": -1.03}, {"member": "TiN(111), with a full layer of NH in the places of the next N", "note": "A reacted structure lies 3.4 eV lower in r²SCAN+rVV10. Its own record lists doubts.", "r²SCAN+rVV10": 3.41, "RPBE": 3.0, "PBEsol": 3.3}, {"member": "TiN(111), with a full layer of O in the places of the next N", "note": "Its flat form's atoms differ in height by 1.2 Å, so that form isn't a level layer. Its own record lists doubts.", "r²SCAN+rVV10": 3.44, "RPBE": 2.91, "PBEsol": 3.52}, {"member": "TiN(111), with a full layer of O in the places of the next N, and H on one O in three", "note": "Its flat form's atoms differ in height by 1.1 Å, so that form isn't a level layer. A reacted structure lies 1.3 eV lower in r²SCAN+rVV10. Its own record lists doubts.", "r²SCAN+rVV10": 3.45, "RPBE": 2.92, "PBEsol": 3.53}, {"member": "W(110)", "r²SCAN+rVV10": -0.38, "RPBE": -0.58, "PBEsol": -0.28}, {"member": "a free monolayer of MoS₂, with one top S in 16 missing", "note": "Its own record lists doubts.", "r²SCAN+rVV10": 2.11, "PBEsol": 2.01, "rev-vdW-DF2": 1.99}, {"member": "bare AlN(10-10)", "note": "Its flat form's atoms differ in height by 0.8 Å, so that form isn't a level layer. Its own record lists doubts.", "r²SCAN+rVV10": 2.2, "PBEsol": 2.31, "rev-vdW-DF2": 2.12}, {"member": "bare GaN(10-10)", "note": "Its flat form's atoms differ in height by 0.9 Å, so that form isn't a level layer. Its own record lists doubts.", "r²SCAN+rVV10": 2.32, "PBEsol": 2.49, "rev-vdW-DF2": 2.25}, {"member": "bare IrO₂(110)", "note": "Its own record lists doubts.", "r²SCAN+rVV10": 1.61, "RPBE": 1.6, "PBEsol": 1.81}, {"member": "bare MgO(100)", "note": "Its flat form's atoms differ in height by 0.9 Å, so that form isn't a level layer.", "r²SCAN+rVV10": 3.24, "PBEsol": 3.31, "rev-vdW-DF2": 3.1}, {"member": "bare NiAl(110)", "note": "A reacted structure lies 1.2 eV lower in r²SCAN+rVV10. Its own record lists doubts.", "r²SCAN+rVV10": 1.38, "RPBE": 1.11}, {"member": "bare RuAl(110)", "note": "Its own record lists doubts.", "PBEsol": 0.97, "r²SCAN+rVV10": 0.96, "RPBE": 0.74}, {"member": "bare RuO₂(110)", "note": "Its own record lists doubts.", "PBEsol": 2.02, "r²SCAN+rVV10": 1.96, "RPBE": 1.81}, {"member": "bare TaC(100)", "r²SCAN+rVV10": 1.12, "RPBE": 0.92, "PBEsol": 1.13}, {"member": "bare TiC(100)", "r²SCAN+rVV10": 1.57, "RPBE": 1.32, "PBEsol": 1.49}, {"member": "bare TiN(100)", "r²SCAN+rVV10": 1.83, "RPBE": 1.61, "PBEsol": 1.92}, {"member": "bare TiN(111), ending in Ti", "note": "Its own record lists doubts.", "PBEsol": -0.34, "r²SCAN+rVV10": -0.43, "RPBE": -0.71}, {"member": "bare WC(0001), ending in W", "note": "Its own record lists doubts.", "r²SCAN+rVV10": -0.02, "RPBE": -0.24, "PBEsol": 0.02}, {"member": "bare ZrN(100)", "note": "Its own record lists doubts.", "r²SCAN+rVV10": 1.16, "RPBE": 1.01, "PBEsol": 1.34}, {"member": "bare monoclinic HfO₂(-111)", "note": "In rev-vdW-DF2 its lone adatom is another, from a wider search. Its own record lists doubts.", "r²SCAN+rVV10": 2.66, "PBEsol": 2.71, "rev-vdW-DF2": 2.59}, {"member": "bare monoclinic WO₃(001)", "note": "Its own record lists doubts.", "r²SCAN+rVV10": 2.56, "PBEsol": 2.56, "rev-vdW-DF2": 2.45}, {"member": "bare monoclinic ZrO₂(-111)", "note": "Its own record lists doubts.", "r²SCAN+rVV10": 2.65, "PBEsol": 2.67, "rev-vdW-DF2": 2.55}, {"member": "bare rutile TiO₂(110)", "r²SCAN+rVV10": 2.74, "PBEsol": 2.85, "rev-vdW-DF2": 2.65}, {"member": "bare wurtzite ZnO(10-10)", "note": "Its flat form's atoms differ in height by 1.2 Å, so that form isn't a level layer. A reacted structure lies 0.8 eV lower in r²SCAN+rVV10. Its own record lists doubts.", "r²SCAN+rVV10": 2.75, "PBEsol": 2.92, "rev-vdW-DF2": 2.68}, {"member": "bare α-Al₂O₃(0001)", "note": "Its flat form's atoms differ in height by 1.3 Å, so that form isn't a level layer. Its own record lists doubts.", "r²SCAN+rVV10": 2.98, "PBEsol": 3.08, "rev-vdW-DF2": 2.86}, {"member": "bare α-MoO₃(010)", "note": "A reacted structure lies 0.5 eV lower in r²SCAN+rVV10. Its own record lists doubts.", "r²SCAN+rVV10": 2.79, "PBEsol": 2.66, "rev-vdW-DF2": 2.59}, {"member": "bare β-Mo₂N(001)", "note": "A reacted structure lies 1.5 eV lower in PBEsol. Its own record lists doubts.", "PBEsol": 1.02, "r²SCAN+rVV10": 1.04, "RPBE": 0.93}, {"member": "bare β-Si₃N₄(0001)", "r²SCAN+rVV10": 1.31, "PBEsol": 1.36, "rev-vdW-DF2": 1.24}, {"member": "fluorinated α-Al₂O₃(0001), with 15.3 bridging F per nm²", "note": "Its own record lists doubts.", "r²SCAN+rVV10": 4.06, "PBEsol": 4.25, "rev-vdW-DF2": 3.93}, {"member": "graphene", "note": "In PBEsol its lone adatom is another, from a wider search.", "r²SCAN+rVV10": 3.87, "PBEsol": 3.85, "rev-vdW-DF2": 3.65}, {"member": "hydroxylated α-Al₂O₃(0001), with 15.3 bridging OH per nm²", "note": "Its flat form's atoms differ in height by 1.1 Å, so that form isn't a level layer. Its own record lists doubts.", "r²SCAN+rVV10": 3.52, "PBEsol": 3.64, "rev-vdW-DF2": 3.38}, {"member": "monolayer 1T-PtSe₂", "note": "A reacted structure lies 3.9 eV lower in r²SCAN+rVV10. Its own record lists doubts.", "r²SCAN+rVV10": 3.01, "PBEsol": 2.83, "rev-vdW-DF2": 2.78}, {"member": "monolayer MoSe₂", "note": "Its own record lists doubts.", "r²SCAN+rVV10": 3.33, "PBEsol": 3.26, "rev-vdW-DF2": 3.2}, {"member": "monolayer MoS₂", "note": "Its own record lists doubts.", "r²SCAN+rVV10": 3.07, "PBEsol": 3.01, "rev-vdW-DF2": 2.99}, {"member": "monolayer MoTe₂", "note": "Its flat form's atoms differ in height by 0.8 Å, so that form isn't a level layer. A reacted structure lies 2.7 eV lower in r²SCAN+rVV10. Its own record lists doubts.", "r²SCAN+rVV10": 2.97, "PBEsol": 2.93, "rev-vdW-DF2": 2.88}, {"member": "monolayer WSe₂", "note": "Its own record lists doubts.", "r²SCAN+rVV10": 3.49, "PBEsol": 3.54, "rev-vdW-DF2": 3.35}, {"member": "monolayer WS₂", "note": "Its own record lists doubts.", "r²SCAN+rVV10": 3.32, "PBEsol": 3.24, "rev-vdW-DF2": 3.15}, {"member": "monolayer h-BN", "note": "Its flat form's atoms differ in height by 1.1 Å, so that form isn't a level layer. In rev-vdW-DF2 its lone adatom is another, from a wider search.", "r²SCAN+rVV10": 3.76, "PBEsol": 3.78, "rev-vdW-DF2": 3.56}, {"member": "α-cristobalite SiO₂(101) with 2.4 OSiMe₃ and 2.4 OH per nm²", "note": "Its flat form's atoms differ in height by 1.1 Å, so that form isn't a level layer. Its heaped form reaches 1.0 Å deeper than the flat one, into the surface or a hollow of it, and so isn't a mound on top. A reacted structure lies 2.8 eV lower in r²SCAN+rVV10. In PBEsol a structure is from another search. Its own record lists doubts.", "r²SCAN+rVV10": 3.66, "rev-vdW-DF2": 3.59}, {"member": "α-cristobalite SiO₂(101) with 4.9 Cl per nm²", "note": "A reacted structure lies 4.2 eV lower in r²SCAN+rVV10. Its own record lists doubts.", "r²SCAN+rVV10": 3.85, "PBEsol": 3.91, "rev-vdW-DF2": 3.66}, {"member": "α-cristobalite SiO₂(101) with 4.9 F per nm²", "note": "Its flat form's atoms differ in height by 0.9 Å, so that form isn't a level layer. A reacted structure lies 0.8 eV lower in r²SCAN+rVV10. Its own record lists doubts.", "r²SCAN+rVV10": 3.96, "PBEsol": 4.05, "rev-vdW-DF2": 3.8}, {"member": "α-cristobalite SiO₂(101) with 4.9 NH₂ per nm²", "note": "A reacted structure lies 0.8 eV lower in r²SCAN+rVV10. Its own record lists doubts.", "r²SCAN+rVV10": 3.42, "PBEsol": 3.46, "rev-vdW-DF2": 3.26}, {"member": "α-cristobalite SiO₂(101) with 4.9 Si–CH₃ per nm²", "note": "A reacted structure lies 1.9 eV lower in r²SCAN+rVV10. Its own record lists doubts.", "r²SCAN+rVV10": 3.78, "PBEsol": 3.85, "rev-vdW-DF2": 3.62}, {"member": "α-cristobalite SiO₂(101) with 4.9 single silanols per nm²", "note": "Its flat form's atoms differ in height by 1.0 Å, so that form isn't a level layer. A reacted structure lies 0.5 eV lower in r²SCAN+rVV10. Its own record lists doubts.", "r²SCAN+rVV10": 3.69, "PBEsol": 3.74, "rev-vdW-DF2": 3.51}, {"member": "β-Si₃N₄(10-10) with 4.5 NH₂ and 4.5 NH per nm²", "note": "Its own record lists doubts.", "r²SCAN+rVV10": 3.13, "PBEsol": 3.03, "rev-vdW-DF2": 2.94}], "agreement": {"margin": 0.04, "PBEsol against r²SCAN+rVV10": {"on_each_member's_sign": {"agree": 51, "disagree": 0, "too_close_to_tell": 2}, "on_each_pair's_order": {"agree": 1324, "disagree": 9, "too_close_to_tell": 45}, "mean_difference": 0.0392, "mean_absolute_difference_as_percent_of_the_mean_size": 3.5, "mean_absolute_difference_in_changes_between_members_as_percent_of_their_mean_size": 7.0}, "rev-vdW-DF2 against r²SCAN+rVV10": {"on_each_member's_sign": {"agree": 30, "disagree": 0}, "on_each_pair's_order": {"agree": 415, "disagree": 2, "too_close_to_tell": 18}, "mean_difference": -0.136, "mean_absolute_difference_as_percent_of_the_mean_size": 4.3, "mean_absolute_difference_in_changes_between_members_as_percent_of_their_mean_size": 8.0}, "RPBE against r²SCAN+rVV10": {"on_each_member's_sign": {"agree": 24, "disagree": 0, "too_close_to_tell": 2}, "on_each_pair's_order": {"agree": 308, "disagree": 2, "too_close_to_tell": 15}, "mean_difference": -0.239, "mean_absolute_difference_as_percent_of_the_mean_size": 16.4, "mean_absolute_difference_in_changes_between_members_as_percent_of_their_mean_size": 9.2}}}]}